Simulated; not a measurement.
{"series": "The ideal strength of WC-type crystals in shear on (0 0 0 1) along [1 -1 0 0]", "what_changes": "the crystal", "about": "These values are gathered from the members' own records, and the series may have further members that aren't given here. A pair of members is compared in the methods that have both. The methods disagree on it if two put it in opposite orders, each by more than any stated margin, and it's otherwise too close to tell if one is within that margin. Signs are counted likewise. A percentage is null where the mean size is within the margin. Agreement between methods doesn't show that they're right.", "quantities": [{"quantity": "the peak stress, in GPa", "methods_and_checks": ["The ideal strength is the first peak of the true stress against the engineering strain, along a path that keeps the cell's periodicity and the symmetry that the load leaves. It is an upper bound for a crystal with no defects, and real ones usually fail far below it. Each functional followed its own path in VASP 6.6.1 (a patched build). On the cases calculated so far, the main method missed its check against published measurements, most of them taken from abstracts or at second hand: a crystal's lowest limit in shear differed from the stress at an indenter's first pop-in by 38% (1.9 GPa) at the median of 22 crystals, and was the higher in 12, and the order was right in 83% of the pairs whose measurements differ by over 30%."], "members": [{"member": "WC-type MoP", "r2SCAN": 21.7, "PBEsol": 23.0, "RPBE": 19.8}, {"member": "WC-type TaN", "r2SCAN": 29.0, "PBEsol": 28.6, "RPBE": 24.8}, {"member": "WC-type WC", "r2SCAN": 36.5, "PBEsol": 36.9, "RPBE": 33.0}], "agreement": {"margin": 0.2, "all methods": {"on_each_member's_sign": {"agree": 3, "disagree": 0}, "on_each_pair's_order": {"agree": 3, "disagree": 0}}, "PBEsol against r2SCAN": {"on_each_member's_sign": {"agree": 3, "disagree": 0}, "on_each_pair's_order": {"agree": 3, "disagree": 0}, "mean_difference": 0.433, "mean_absolute_difference_as_percent_of_the_mean_size": 2.4, "mean_absolute_difference_in_changes_between_members_as_percent_of_their_mean_size": 11.5}, "RPBE against r2SCAN": {"on_each_member's_sign": {"agree": 3, "disagree": 0}, "on_each_pair's_order": {"agree": 3, "disagree": 0}, "mean_difference": -3.2, "mean_absolute_difference_as_percent_of_the_mean_size": 11.0, "mean_absolute_difference_in_changes_between_members_as_percent_of_their_mean_size": 15.5}}}, {"quantity": "the strain at the peak, in per cent", "methods_and_checks": ["The ideal strength is the first peak of the true stress against the engineering strain, along a path that keeps the cell's periodicity and the symmetry that the load leaves. It is an upper bound for a crystal with no defects, and real ones usually fail far below it. Each functional followed its own path in VASP 6.6.1 (a patched build). On the cases calculated so far, the main method missed its check against published measurements, most of them taken from abstracts or at second hand: a crystal's lowest limit in shear differed from the stress at an indenter's first pop-in by 38% (1.9 GPa) at the median of 22 crystals, and was the higher in 12, and the order was right in 83% of the pairs whose measurements differ by over 30%."], "members": [{"member": "WC-type MoP", "r2SCAN": 17.5, "PBEsol": 17.5, "RPBE": 17.5}, {"member": "WC-type TaN", "r2SCAN": 15.9, "PBEsol": 15.4, "RPBE": 15.2}, {"member": "WC-type WC", "r2SCAN": 15.6, "PBEsol": 15.7, "RPBE": 15.4}], "agreement": {"margin": 2.0, "all methods": {"on_each_member's_sign": {"agree": 3, "disagree": 0}, "on_each_pair's_order": {"agree": 0, "disagree": 0, "too_close_to_tell": 3}}, "PBEsol against r2SCAN": {"on_each_member's_sign": {"agree": 3, "disagree": 0}, "on_each_pair's_order": {"agree": 0, "disagree": 0, "too_close_to_tell": 3}, "mean_difference": -0.133, "mean_absolute_difference_as_percent_of_the_mean_size": 1.2, "mean_absolute_difference_in_changes_between_members_as_percent_of_their_mean_size": null}, "RPBE against r2SCAN": {"on_each_member's_sign": {"agree": 3, "disagree": 0}, "on_each_pair's_order": {"agree": 0, "disagree": 0, "too_close_to_tell": 3}, "mean_difference": -0.3, "mean_absolute_difference_as_percent_of_the_mean_size": 1.8, "mean_absolute_difference_in_changes_between_members_as_percent_of_their_mean_size": null}}}]}